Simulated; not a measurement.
{"series": "Wet etching by F⁻, with 6 further water molecules: Si–H, with H or SiH₃ on the centre", "what_changes": "the number of SiH₃ groups on the centre", "about": "These values are gathered from the members' own records, and the series may have further members that aren't given here. A pair of members is compared in the methods that have both. The methods disagree on it if two put it in opposite orders, each by more than any stated margin, and it's otherwise too close to tell if one is within that margin. Signs are counted likewise. A percentage is null where the mean size is within the margin. Agreement between methods doesn't show that they're right.", "quantities": [{"quantity": "the free-energy barrier at 25 °C, in kJ/mol, as the largest rise from the separate reactants, their complex or an intermediate", "methods_and_checks": ["Each cluster is a free molecule, whose name gives the bond that breaks after a dash, or as atoms 1 and 2 of its SMILES, and one step's rate isn't a film's etch rate. The functionals' values are def2-TZVPD single points by PySCF 2.15.1, in SMD water unless another continuum is named, on B3LYP-D4's structures, which a learned potential proposed, and with B3LYP-D4's vibrations. Any CCSD(T) is Psi4 1.11's DLPNO, with MP2's correction to the basis limit and ωB97M-V's solvation. The separate reactants are the cluster alone, and the etchant with its waters, each at 1 mol/L but for water, which is pure. Every method's barrier is along the path whose top is the lowest found by ωB97M-V, though it may start from a minimum beside that path, and every method's highest free energy is on that same path, which needn't be the lowest by the other methods. These calculations missed their check against measurements. ωB97M-V's barriers are 13 kJ/mol (17%) off on average for molecules in water, and order 49 of 53 clearly different pairs rightly, but its differences are about as far off as the measured ones are large. Against films' etch rates it's 27 kJ/mol (30%) off for Si, Ge and their compounds, and 44 (54%) too low for metals' oxides. It orders only 24 of 35 clear pairs of films rightly, and wrongly makes nitride faster than silica in dilute HF, and Ge slower than Si in H₂O₂."], "members": [{"member": "SiH(SiH₃)₂–H", "note": "Associative.", "ωB97M-V": 126.2, "PBE0-D3(BJ)": 118.2, "r²SCAN-D4": 108.5, "LC-ωPBE-D3(BJ)": 131.1, "ωB97M-V in C-PCM": 116.0}, {"member": "Si(SiH₃)₃–H", "note": "Associative.", "ωB97M-V": 136.4, "PBE0-D3(BJ)": 125.8, "r²SCAN-D4": 118.8, "LC-ωPBE-D3(BJ)": 140.6, "ωB97M-V in C-PCM": 126.2}], "agreement": {"margin": 4.0, "all methods": {"on_each_member's_sign": {"agree": 2, "disagree": 0}, "on_each_pair's_order": {"agree": 1, "disagree": 0}}, "PBE0-D3(BJ) against ωB97M-V": {"on_each_member's_sign": {"agree": 2, "disagree": 0}, "on_each_pair's_order": {"agree": 1, "disagree": 0}, "mean_difference": -9.3, "mean_absolute_difference_as_percent_of_the_mean_size": 7.1, "mean_absolute_difference_in_changes_between_members_as_percent_of_their_mean_size": 25.5}, "r²SCAN-D4 against ωB97M-V": {"on_each_member's_sign": {"agree": 2, "disagree": 0}, "on_each_pair's_order": {"agree": 1, "disagree": 0}, "mean_difference": -17.7, "mean_absolute_difference_as_percent_of_the_mean_size": 13.4, "mean_absolute_difference_in_changes_between_members_as_percent_of_their_mean_size": 1.0}, "LC-ωPBE-D3(BJ) against ωB97M-V": {"on_each_member's_sign": {"agree": 2, "disagree": 0}, "on_each_pair's_order": {"agree": 1, "disagree": 0}, "mean_difference": 4.55, "mean_absolute_difference_as_percent_of_the_mean_size": 3.5, "mean_absolute_difference_in_changes_between_members_as_percent_of_their_mean_size": 6.9}, "ωB97M-V in C-PCM against ωB97M-V": {"on_each_member's_sign": {"agree": 2, "disagree": 0}, "on_each_pair's_order": {"agree": 1, "disagree": 0}, "mean_difference": -10.2, "mean_absolute_difference_as_percent_of_the_mean_size": 7.8, "mean_absolute_difference_in_changes_between_members_as_percent_of_their_mean_size": 0.0}}}, {"quantity": "the path's highest free energy above the separate reactants at 25 °C, in kJ/mol", "methods_and_checks": ["Each cluster is a free molecule, whose name gives the bond that breaks after a dash, or as atoms 1 and 2 of its SMILES, and one step's rate isn't a film's etch rate. The functionals' values are def2-TZVPD single points by PySCF 2.15.1, in SMD water unless another continuum is named, on B3LYP-D4's structures, which a learned potential proposed, and with B3LYP-D4's vibrations. Any CCSD(T) is Psi4 1.11's DLPNO, with MP2's correction to the basis limit and ωB97M-V's solvation. The separate reactants are the cluster alone, and the etchant with its waters, each at 1 mol/L but for water, which is pure. Every method's barrier is along the path whose top is the lowest found by ωB97M-V, though it may start from a minimum beside that path, and every method's highest free energy is on that same path, which needn't be the lowest by the other methods. These calculations missed their check against measurements. ωB97M-V's barriers are 13 kJ/mol (17%) off on average for molecules in water, and order 49 of 53 clearly different pairs rightly, but its differences are about as far off as the measured ones are large. Against films' etch rates it's 27 kJ/mol (30%) off for Si, Ge and their compounds, and 44 (54%) too low for metals' oxides. It orders only 24 of 35 clear pairs of films rightly, and wrongly makes nitride faster than silica in dilute HF, and Ge slower than Si in H₂O₂."], "members": [{"member": "SiH(SiH₃)₂–H", "ωB97M-V": 126.2, "PBE0-D3(BJ)": 118.2, "r²SCAN-D4": 108.5, "LC-ωPBE-D3(BJ)": 131.1, "ωB97M-V in C-PCM": 116.0}, {"member": "Si(SiH₃)₃–H", "ωB97M-V": 136.4, "PBE0-D3(BJ)": 125.8, "r²SCAN-D4": 118.8, "LC-ωPBE-D3(BJ)": 140.6, "ωB97M-V in C-PCM": 126.2}], "agreement": {"margin": 4.0, "all methods": {"on_each_member's_sign": {"agree": 2, "disagree": 0}, "on_each_pair's_order": {"agree": 1, "disagree": 0}}, "PBE0-D3(BJ) against ωB97M-V": {"on_each_member's_sign": {"agree": 2, "disagree": 0}, "on_each_pair's_order": {"agree": 1, "disagree": 0}, "mean_difference": -9.3, "mean_absolute_difference_as_percent_of_the_mean_size": 7.1, "mean_absolute_difference_in_changes_between_members_as_percent_of_their_mean_size": 25.5}, "r²SCAN-D4 against ωB97M-V": {"on_each_member's_sign": {"agree": 2, "disagree": 0}, "on_each_pair's_order": {"agree": 1, "disagree": 0}, "mean_difference": -17.7, "mean_absolute_difference_as_percent_of_the_mean_size": 13.4, "mean_absolute_difference_in_changes_between_members_as_percent_of_their_mean_size": 1.0}, "LC-ωPBE-D3(BJ) against ωB97M-V": {"on_each_member's_sign": {"agree": 2, "disagree": 0}, "on_each_pair's_order": {"agree": 1, "disagree": 0}, "mean_difference": 4.55, "mean_absolute_difference_as_percent_of_the_mean_size": 3.5, "mean_absolute_difference_in_changes_between_members_as_percent_of_their_mean_size": 6.9}, "ωB97M-V in C-PCM against ωB97M-V": {"on_each_member's_sign": {"agree": 2, "disagree": 0}, "on_each_pair's_order": {"agree": 1, "disagree": 0}, "mean_difference": -10.2, "mean_absolute_difference_as_percent_of_the_mean_size": 7.8, "mean_absolute_difference_in_changes_between_members_as_percent_of_their_mean_size": 0.0}}}]}